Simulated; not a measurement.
{"reaction": "Hf(CH3O)4 + Al(CH3)3 → Hf(CH3O)3(CH3) + Al(CH3O)(CH3)2", "what": "Exchange of ligands in the gas: CH3O on Hf changes places with CH3 on the Al of Al(CH3)3.", "about": "One reaction of two uncharged molecules in the gas. The first is a precursor for atomic layer or chemical vapour deposition, a fragment of one or the product of its earlier exchanges, and the other a co-reactant, etchant, by-product or radical that it may meet. Such reactions run where doses overlap, and are only analogues of those on a surface. The reaction was listed by rule, so the same pair may react faster in another way, and its molecules may never have been made. Each is taken as a monomer, though some, such as BH3 and many of Al's, dimerise. Formulas show which atoms are joined, and no multiple bonds.", "method": {"program": "PySCF 2.15.1, in Gaussian basis sets with density fitting. Elements beyond Kr have scalar-relativistic core potentials, and lighter ones no relativity.", "search": "The learned potential OrbMol-v2 searched each molecule's shapes, conformers and spins. It sought the path from random guesses with the bonds half made, and by drawing the free molecules together, and followed each saddle down on both sides. Isomers of one complex are taken to interconvert freely.", "structures": "The lowest few forms of each molecule and the lowest path's saddles were relaxed in ωB97X-D3(BJ), in def2-TZVP with def2-SVP on C and H. So were that path's intermediates, and the reactants' complex and the deepest one where the potential binds them by over 34 kJ/mol, in one whole spin. That functional also gave the harmonic vibrations (by finite differences), the dipoles, the Mayer bond orders and the Hirshfeld charges, whose free atoms are spherical, spin-restricted Hartree–Fock ones.", "energies": "Single points on those structures in def2-TZVPD, with no counterpoise correction. ωB97M-V is the main method, and each molecule has the spin that is lowest in it. Open shells are unrestricted, and so is a singlet saddle, pair's complex or molecule with a partly filled d shell, where ωB97X-D3(BJ) finds that lower. Those states were tested for stability only in that functional, from which the others start. The d⁰ molecules of Cr, Ru and Os were tested too, unless a doubt says otherwise, but are taken as open shells only where all four functionals prefer that by 8 kJ/mol or more, since exact exchange favours it. Other singlet molecules are restricted and untested. r²SCAN has no exact exchange, and usually puts barriers too low. Spin–orbit coupling is left out, but for the levels of free O, OH and halogen atoms, which are from separate first-order PBE0 runs in our DFT code.", "CCSD(T)": "On restricted Hartree–Fock orbitals with a frozen core, in def2-TZVPP, plus MP2's change on going to def2-QZVPP. It isn't extrapolated to a complete basis. Transition metals' outer s and p shells, and the d shells of Ga to Br and In to I, are correlated in these valence bases with no counterpoise correction, which overbinds their saddles and complexes (by up to 26 kJ/mol, or 39%, in a few tests in MP2).", "thermal_terms": "Ideal gases at 1 bar, of rigid rotors with unscaled harmonic vibrations, each in one conformer. The entropy of modes under about 100 cm⁻¹ is damped by Grimme's formula. All the methods share these terms.", "rates": "Transition-state theory from the free reactants over each saddle, with Eckart's tunnelling. That is in series with their meeting, as hard spheres 5 Å across, and with the products' parting, by detailed balance with such a meeting (or for a single product, with its falling apart at kT/h). They're forward rates, in the limit of high pressure, with any complex in a steady state. An error of 10 kJ/mol changes one eightfold at 300 °C. The shared entropies' error can be tenfold too, and isn't in the spread."}, "known_errors": ["Against measurements on small molecules, ωB97M-V missed three of our five marks. Its reaction enthalpies are off by 7 kJ/mol on average (8%) in 27 cases with no transition metal, which passed, and by 20 (24%) in 14 with one, which missed. Its 16 rates of abstraction are off threefold on average, which passed. Its 12 other rates are off twentyfold, and their changes between like cases by 106%, which missed. The worst are its only two of transition metals: Ti(NMe2)4 with NH3 is ten million times too slow, for no known reason, and Fe(CO)4 with H2, which changes spin, 20,000 times too fast. Its 20 activation energies are off by 7 kJ/mol (42%), which missed. In that order CCSD(T), which lacks that Ti case, is off by 6%, 16%, elevenfold, eightfold and 21%. Four more cases have no calculated rate. Nearly all the rates are of silanes and germanes, and none is of Mo, W, Ru, Rh or Ir, nor of an exchange between centres, a silylation, an addition to an oxo or a transfer of O.", "In 47 random cases with a rate, most of them small, a separate search from other random starts gave one over ten times higher in 1 (2%), by 300,000 times, and over ten times lower in 2.", "DFT refines only the potential's lowest saddle for a stage, unless that fails. "], "molecules": {"Hf(CH3O)4": {"spin": "singlet", "reacting_bonds": ["Hf–O 1.93 Å, order 0.98"], "charges_e": ["Hf +0.88"], "dipole_D": 0.02, "symmetry_number": 12}, "Al(CH3)3": {"spin": "singlet", "reacting_bonds": ["Al–C 1.96 Å, order 1.05"], "dipole_D": 0.01, "symmetry_number": 6}, "Hf(CH3O)3(CH3)": {"spin": "singlet", "reacting_bonds": ["Hf–C 2.24 Å, order 0.98"], "charges_e": ["Hf +0.84"], "dipole_D": 1.91, "symmetry_number": 3}, "Al(CH3O)(CH3)2": {"spin": "singlet", "reacting_bonds": ["Al–O 1.70 Å, order 1.14"], "charges_e": ["Al +0.62"], "dipole_D": 1.07, "symmetry_number": 1}}, "reaction_enthalpy_at_298_K_kJ_mol": {"ωB97M-V": 22.7, "PW6B95-D3(BJ)": 25.2, "PBE0-D3(BJ)": 25.3, "r²SCAN-D4": 23.3, "CCSD(T)": 23.3, "range": "2.6 kJ/mol, 11% of their mean size", "signs": "agree"}, "of_which_zero_point_kJ_mol": 1.9, "reaction_entropy_at_298_K_J_mol_K": 14.6, "ωB97M-V_reaction_free_energy_at_1_bar_kJ_mol": {"100 °C": 16.4, "200 °C": 13.6, "300 °C": 10.6, "400 °C": 7.4}, "paths": [{"whole_spin": "singlet", "tries": 312, "path": "The lowest found. A lower one may exist.", "another_search": "Those tries were in two searches, of which the other found no path.", "stages": [{"no_barrier": "On the potential the free reactants can fall together into an intermediate with both the old and the new bonds with no barrier. ωB97X-D3(BJ) single points at 21 places on that approach, from +4 to -153 kJ/mol over those molecules in their lowest spins, show none over 4 kJ/mol, though one between two of them wouldn't show, and that functional and basis tend to bind more than ωB97M-V does."}, {"no_saddle_in_DFT": "On the potential the free products can fall together into an intermediate with both the old and the new bonds with no barrier. ωB97X-D3(BJ) single points at 25 places on that approach, from +5 to -176 kJ/mol over those molecules in their lowest spins, rise by 4 kJ/mol, so there may be a barrier of up to about that, but a search from their top found no saddle of this reaction."}], "lowest_complexes_found": [{"what": "the products' complex", "enthalpy_over_the_free_reactants_at_298_K_kJ_mol": {"ωB97M-V": -180.4, "PW6B95-D3(BJ)": -172.5, "PBE0-D3(BJ)": -171.4, "r²SCAN-D4": -178.5, "range": "9.0 kJ/mol, 5% of their mean size", "signs": "agree"}, "entropy_at_298_K_J_mol_K": -184.0, "parting": ["Hf–O 2.16 Å, order 0.48", "Al–C 4.16 Å, order 0.00"], "forming": ["Hf–C 2.22 Å, order 1.06", "Al–O 1.83 Å, order 0.62"], "other_bonds_between_the_two": ["O–Al 1.83 Å, order 0.61"], "charge_on_the_first_reactants_atoms_e": 0.15}, {"what": "an intermediate with both the old and the new bonds", "enthalpy_over_the_free_reactants_at_298_K_kJ_mol": {"ωB97M-V": -120.5, "PW6B95-D3(BJ)": -117.8, "PBE0-D3(BJ)": -116.3, "r²SCAN-D4": -121.6, "range": "5.3 kJ/mol, 4% of their mean size", "signs": "agree"}, "entropy_at_298_K_J_mol_K": -187.3, "parting": ["Hf–O 2.09 Å, order 0.60", "Al–C 2.04 Å, order 0.78"], "forming": ["Hf–C 2.61 Å, order 0.31", "Al–O 1.86 Å, order 0.53"], "charge_on_the_first_reactants_atoms_e": 0.12}]}], "rates": {"no_saddle": "The methods enter only by the reaction's free energy, so their agreement says nothing of the rate's error.", "°C": [100, 200, 300, 400], "log10_rate_constant_cm3_per_molecule_and_s": {"ωB97M-V": [-11.9, -11.0, -10.5, -10.1], "PW6B95-D3(BJ)": [-12.2, -11.3, -10.7, -10.3], "PBE0-D3(BJ)": [-12.2, -11.3, -10.7, -10.3], "r²SCAN-D4": [-12.0, -11.1, -10.5, -10.1], "CCSD(T)": [-11.9, -11.1, -10.5, -10.1], "range": [0.3, 0.3, 0.2, 0.2]}, "ωB97M-V_log10_chance_per_collision": [-2.3, -1.5, -1.0, -0.7], "ωB97M-V_limited_at_300_°C_by": "the products' parting, so this is only a ceiling, and the need to line up can make the real rate far lower"}, "doubts": ["Some of these results are doubtful; see the notes after them."], "notes_on_the_results": {"doubts": ["A stage of the singlet path has no saddle in DFT, and its rate takes that stage to be no bottleneck.", "At 100 °C and 1 bar a complex's free energy in ωB97M-V is 112 kJ/mol under both the free reactants' and the products'. So once collisions have cooled it the pair can be held there, and the products may come far more slowly than this rate, which counts only free reactants."]}, "run_times": ["search over shapes, conformers and spins, with the learned potential OrbMol-v2, 4 runs (13 to 21 atoms): 26 to 63 s each on 4 vCPUs (AMD EPYC, Intel Xeon).", "ωB97X-D3(BJ) relaxations and vibrations, and single points in four functionals, in PySCF, 3 runs (14 to 21 atoms): 233 to 1,650 s each on 8 vCPUs (AMD EPYC).", "ωB97X-D3(BJ) relaxations and vibrations, and single points in four functionals, in PySCF (13 atoms): 320 s on 4 vCPUs (AMD EPYC).", "search for a reaction's path, with the learned potential OrbMol-v2, 2 runs (34 atoms): 1,915 to 2,728 s each on 16 vCPUs (AMD EPYC, Intel Xeon).", "ωB97X-D3(BJ) relaxation of a complex, its vibrations, and single points in four functionals, in PySCF, 4 runs (34 atoms): 4,826 to 7,577 s each on 16 vCPUs (AMD EPYC, Intel Xeon).", "ωB97X-D3(BJ) single points along a path, in PySCF (34 atoms): 931 s on 16 vCPUs (AMD EPYC).", "ωB97X-D3(BJ) single points along a path, and a saddle search from its top, in PySCF (34 atoms): 5,502 s on 16 vCPUs (AMD EPYC).", "CCSD(T) in a triple-zeta basis, and MP2 in that and a quadruple-zeta one, in PySCF, 2 runs (20 to 21 atoms): 4,125 to 6,277 s each on 32 vCPUs (AMD EPYC).", "CCSD(T) in a triple-zeta basis, and MP2 in that and a quadruple-zeta one, in PySCF, 2 runs (13 to 14 atoms): 398 to 922 s each on 8 vCPUs (AMD EPYC)."]}